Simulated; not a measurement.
{"material": "I4₁md NbP(001) on I4/mmm K₂HgO₂(001)", "family": "metals on semiconductors and insulators", "design": {"substrate": "K2HgO2", "film": "NbP", "fit": 1}, "method": "One abrupt interface between two stoichiometric slabs in vacuum, at 0 K, with the film strained to the substrate. The bulk runs that line the slabs up are on that build too, but HSE06's edges are from an earlier one, and keep the places that they have there against the middle of r²SCAN+rVV10's gap. Indices are on the axes of each space group's standard setting. Each crystal was relaxed beforehand in r²SCAN+rVV10 in VASP. The learned potential PET-MAD ranked its faces and endings, and with D3 chose the arrangement, and but for magnetic metals and some other magnets set the film's thinning and inner displacements and each slab's far face, which DFT holds as they are. On earlier builds of our DFT code (PAW, 480 eV, dipole correction), r²SCAN+rVV10 first relaxed up to 6 Å on each side of the interface, and the same atoms of each slab alone, for up to three pairs of endings. The reported pair is the one that then had the highest work of separation less the cost of its two cuts, which is the potential's less what the bare slabs gain in DFT. The (001) of NbP is cut with its metal outermost. Wherever its bare slab's outer plane isn't yet wholly of P, the method starts that slab again with its outer bilayer slid and turned over, so that each Nb lies over an atom of P in the next bilayer, and each P over one of Nb. The film is then joined to the substrate again. PET-MAD, with D3, tries 48 placings of the two relaxed slabs as rigid bodies, and r²SCAN+rVV10 relaxes the best. That cell ends 1.04 J/m² above the first, so the first is reported. In the reported joined cell, NbP's outer plane is still wholly of Nb. The other bare slab is the search's own, and may not be its lowest. Band edges are those of the unstrained bulk crystals in HSE06, plus any spin–orbit shift, lined up by the atoms' potentials in each slab's middle, and followed to the interface along any field there. The spin–orbit shifts of K₂HgO₂ are from r²SCAN in VASP.", "check_against_measurements": {"summary": "The barriers were compared with published measurements on 249 pairs, whatever face was measured and with a pair's two barriers related by its measured gap, and were 0.45 eV off for electrons and 0.53 for holes (root mean square), with the largest misses on wide gaps. Their differences between two substrates under one metal beat predicting none, though for electrons only narrowly without the gaps of over 5 eV, but those between two metals on one substrate didn't: they were 0.44 eV off against 0.38, though 70% of those measured at 0.2 eV or more had the right sign. The works were compared with those of 62 pairs, mostly from liquid drops on ceramics or glass and then raised by 28% (the median by which the solid metals' calculated surface energies exceed their liquids' measured surface tensions), and were 0.76 J/m² too high on average, most of all on nitrides, SiC and diamond, and their differences were worse than predicting none (1.04 against 0.54 J/m²). The dipole is unchecked. Where two metals' barriers were calculated to differ by 0.65 eV or more, the measured difference was typically a third of that, so a ranking of metals is the calculation's, and may not hold in real contacts. The 25 electron barriers that were calculated at 0.6 eV or less, with 1.5 eV or more for holes, were 0.5 eV too low on average. About a fifth of the library was added after this comparison: most of its magnets, ordered alloys and semimetals, every crystal of over 24 atoms, and those with Pr, Nd or a noble gas. Eleven electron barriers with those metals, seven of them Cr's, were then 0.77 eV off, or 0.43 without Cr on BN, which was 2.2 eV too low. Three more were stopped unfinished.", "properties": {"electron barrier": {"bar": "missed, with an error in a change of substrate of 0.63 eV, against a bar of 0.40 and 1.31 for predicting no change", "least_change_taken_as_resolved": "0.65 eV"}, "hole barrier": {"bar": "missed, with an error in a change of substrate of 0.80 eV, against a bar of 0.40 and 1.71 for predicting no change", "least_change_taken_as_resolved": "0.8 eV"}}, "failed": {"a barrier's change between two metals on one substrate": "an error of 0.44 eV, against a bar of 0.40 and 0.38 for predicting no change", "work of separation": "an error in a change of 1.04 J/m², against a bar of 0.45 and 0.54 for predicting no change"}}, "known_limit": "Against measurements of liquid metals on crystals with a gap, this method's works of separation did worse than predicting no change. They are those of ideal, clean faces, and can be many times the measured ones, above all on diamond, SiC and nitrides. Our DFT code often warns that a k-mesh, which is shifted off Γ, lacks the crystal's symmetry. For 107 bulk crystals with that warning, the HSE06 gaps were within 0.1 eV of VASP's. Its effect on the slabs is untested.", "warnings": ["Nothing tests how far the two crystals would react in time, or whether this interface could be grown. Other faces, endings or oxygen contents can give very different values."], "caution": "Some of these results are doubtful; see the notes after them.", "substrate": {"formula": "K2HgO2", "space_group": "I4/mmm", "lattice_lengths_A": [3.856, 3.856, 13.988], "face": "(001)", "cells_in_the_ending": 1, "outer_planes_before_relaxing": "K, O at 0.4 Å, Hg at 2.4 Å", "on_the_relaxed_bare_face": "each element's outermost atom lies at a depth of 0.0 Å for K, 0.4 Å for O and 2.4 Å for Hg", "hse06_gap_eV": 3.28, "r2scan_rvv10_gap_without_spin_orbit_coupling_eV": 2.36, "spin_orbit_coupling_included": true, "bare_ionisation_energy_eV": 3.83, "bare_electron_affinity_eV": 0.55}, "film": {"formula": "NbP", "space_group": "I4_1md", "lattice_lengths_A": [3.334, 3.334, 11.399], "face": "(001)", "cells_in_the_ending": 1, "outer_planes_before_relaxing": "Nb, P at 0.9 Å, Nb at 2.8 Å", "on_the_relaxed_bare_face": "each element's outermost atom lies at a depth of 0.0 Å for P and 0.8 Å for Nb", "note": "The lattice lengths are the unstrained crystal's, and the bare levels the strained film's.", "bare_work_function_eV": 4.6}, "fit": "5 cells of NbP(001) on 4 of K₂HgO₂(001), with [120] along [010], in 59.5 Å² and 110 atoms; the film is strained by +3.4% and +3.4% in the plane and −2.9% along its normal", "values": {"electron_barrier_eV": 2.32, "hole_barrier_eV": 0.96, "work_of_separation_J_per_m2": 1.35, "shortest_distance_across_A": 1.79, "interface_dipole_eV": 1.73}, "standard_errors": {}, "definitions": {"electron_barrier_eV": "The substrate's conduction edge less the Fermi level.", "hole_barrier_eV": "The Fermi level less the substrate's valence edge.", "work_of_separation_J_per_m2": "The energy to part the interface into two relaxed slabs, with the film still strained.", "shortest_distance_across_A": "The shortest distance between an atom of the substrate and one of the film.", "interface_dipole_eV": "How far joining raises the film's levels against the substrate's, from where a common vacuum level puts them."}, "search": ["the learned potential PET-MAD, with D3's dispersion, relaxed 32 placings, and has a work of separation of 2.83 J/m² for this one, against its own bare slabs", "K₂HgO₂ ends, before relaxing and in one cell of its face, in K, O at 0.4 Å, Hg at 2.4 Å", "NbP ends, before relaxing and in one cell of its face, in Nb, P at 0.9 Å, Nb at 2.8 Å"], "other_endings": [], "bonding": "shortest distance across 1.79 Å (Nb–O, the film's atom first); contacts within 1.17 times their covalent radii and 0.7 Å of both atoms' shortest: Nb–O 6.7 per nm² at 1.79–1.80 Å, Nb–K 3.4 per nm² at 4.09–4.23 Å", "structure": {"cell_A": [[7.712, 0.0, 0.0], [0.0, 7.712, 0.0], [0.0, 0.0, 48.0]], "symbols": "K O Hg O K K O Hg O K K O Hg O K K O Hg O K K O Hg O K K O Hg O K K O Hg O K K O Hg O K K O Hg O K K O Hg O K K O Hg O K K O Hg O K P Nb P Nb P Nb P Nb P Nb P Nb P Nb P Nb P Nb P Nb P Nb P Nb P Nb P Nb P Nb P Nb P Nb P Nb P Nb P Nb P Nb P Nb P Nb P Nb P Nb", "substrate_atoms": 60, "positions_from_the_learned_potential_A": [[1.93, 1.93, 6.97], [3.86, 3.86, 7.39], [0.0, 0.0, 9.37], [7.71, 7.71, 11.34], [1.93, 1.93, 11.72], [0.0, 0.0, 13.96], [1.93, 1.93, 14.35], [1.93, 1.93, 16.34], [1.93, 1.93, 18.33], [0.0, 0.0, 18.72], [1.93, 1.93, 20.96], [3.85, 3.83, 21.38], [7.16, 7.5, 23.34], [1.73, 1.01, 27.31], [2.7, 3.22, 26.33], [1.93, 5.79, 6.97], [3.86, 0.0, 7.39], [0.0, 3.86, 9.37], [7.71, 3.86, 11.34], [1.93, 5.78, 11.72], [0.0, 3.86, 13.96], [1.93, 5.78, 14.35], [1.93, 5.78, 16.34], [1.93, 5.78, 18.33], [0.0, 3.86, 18.72], [1.93, 5.78, 20.96], [3.86, 0.02, 21.52], [0.65, 4.03, 23.36], [0.38, 4.22, 27.31], [1.6, 6.44, 25.99], [5.79, 1.93, 6.97], [0.01, 3.86, 7.39], [3.86, 0.0, 9.37], [3.85, 7.71, 11.34], [5.78, 1.93, 11.72], [3.86, 0.0, 13.96], [5.78, 1.93, 14.35], [5.78, 1.93, 16.34], [5.78, 1.93, 18.33], [3.86, 0.0, 18.72], [5.78, 1.93, 20.96], [7.63, 3.86, 21.42], [4.35, 7.13, 23.45], [5.06, 2.72, 27.33], [7.17, 1.81, 26.2], [5.79, 5.79, 6.97], [0.01, 0.0, 7.39], [3.86, 3.86, 9.37], [3.85, 3.86, 11.34], [5.78, 5.78, 11.72], [3.86, 3.86, 13.96], [5.78, 5.78, 14.35], [5.78, 5.78, 16.34], [5.78, 5.78, 18.33], [3.86, 3.86, 18.72], [5.78, 5.78, 20.96], [0.08, 7.69, 21.38], [3.52, 4.46, 23.32], [3.52, 5.58, 27.37], [5.78, 5.15, 26.19], [4.24, 0.28, 41.03], [3.47, 5.68, 40.22], [5.78, 1.05, 38.3], [5.01, 6.45, 37.38], [5.01, 2.6, 35.52], [4.23, 0.29, 34.63], [3.45, 1.82, 32.76], [2.68, 7.23, 31.89], [4.16, 0.32, 29.92], [3.52, 5.71, 29.16], [5.78, 4.91, 41.03], [5.01, 2.6, 40.22], [7.32, 5.68, 38.3], [6.55, 3.37, 37.38], [6.55, 7.23, 35.52], [5.78, 4.91, 34.63], [4.98, 6.44, 32.78], [4.22, 4.12, 31.88], [5.76, 4.87, 29.95], [5.02, 2.58, 29.12], [1.16, 6.45, 41.03], [0.39, 4.14, 40.22], [2.7, 7.22, 38.3], [1.92, 4.91, 37.38], [1.92, 1.06, 35.52], [1.15, 6.45, 34.63], [0.39, 0.3, 32.77], [7.3, 5.71, 31.88], [1.19, 6.43, 29.93], [0.36, 4.19, 29.12], [2.7, 3.36, 41.03], [1.93, 1.05, 40.22], [4.24, 4.14, 38.3], [3.47, 1.82, 37.38], [3.46, 5.68, 35.52], [2.69, 3.37, 34.63], [1.92, 4.91, 32.76], [1.15, 2.61, 31.88], [2.68, 3.36, 29.91], [1.84, 1.01, 29.11], [7.33, 1.82, 41.03], [6.56, 7.22, 40.22], [1.15, 2.6, 38.3], [0.38, 0.28, 37.38], [0.38, 4.14, 35.52], [7.32, 1.83, 34.63], [6.54, 3.37, 32.76], [5.79, 1.02, 31.87], [7.33, 1.89, 29.93], [6.53, 7.25, 29.56]], "relaxed_positions_A": [[1.93, 1.93, 6.97], [3.86, 3.86, 7.39], [0.0, 0.0, 9.37], [7.71, 7.71, 11.34], [1.93, 1.93, 11.72], [0.0, 0.0, 13.96], [1.93, 1.93, 14.35], [1.93, 1.93, 16.34], [1.93, 1.93, 18.33], [0.0, 0.0, 18.72], [1.93, 1.93, 20.96], [3.85, 3.81, 21.36], [7.19, 7.52, 23.38], [1.68, 0.99, 27.3], [2.69, 3.17, 26.21], [1.93, 5.79, 6.97], [3.86, 0.0, 7.39], [0.0, 3.86, 9.37], [7.71, 3.86, 11.34], [1.93, 5.78, 11.72], [0.0, 3.86, 13.96], [1.93, 5.78, 14.35], [1.93, 5.78, 16.34], [1.93, 5.78, 18.33], [0.0, 3.86, 18.72], [1.93, 5.78, 20.96], [3.86, 0.02, 21.49], [0.38, 4.02, 23.38], [0.37, 4.23, 27.29], [1.67, 6.46, 25.86], [5.79, 1.93, 6.97], [0.01, 3.86, 7.39], [3.86, 0.0, 9.37], [3.85, 7.71, 11.34], [5.78, 1.93, 11.72], [3.86, 0.0, 13.96], [5.78, 1.93, 14.35], [5.78, 1.93, 16.34], [5.78, 1.93, 18.33], [3.86, 0.0, 18.72], [5.78, 1.93, 20.96], [7.69, 3.88, 21.34], [4.32, 7.23, 23.45], [5.04, 2.7, 27.31], [7.16, 1.89, 26.11], [5.79, 5.79, 6.97], [0.01, 0.0, 7.39], [3.86, 3.86, 9.37], [3.85, 3.86, 11.34], [5.78, 5.78, 11.72], [3.86, 3.86, 13.96], [5.78, 5.78, 14.35], [5.78, 5.78, 16.34], [5.78, 5.78, 18.33], [3.86, 3.86, 18.72], [5.78, 5.78, 20.96], [0.04, 7.68, 21.4], [3.66, 4.48, 23.3], [3.52, 5.55, 27.35], [5.8, 5.17, 26.1], [4.22, 0.28, 41.13], [3.45, 5.68, 40.32], [5.76, 1.05, 38.4], [4.99, 6.45, 37.49], [4.98, 2.6, 35.62], [4.21, 0.28, 34.74], [3.44, 1.82, 32.84], [2.66, 7.22, 31.97], [4.12, 0.27, 29.99], [3.52, 5.63, 29.14], [5.76, 4.9, 41.13], [4.99, 2.59, 40.32], [7.3, 5.68, 38.4], [6.53, 3.36, 37.49], [6.53, 7.22, 35.62], [5.75, 4.91, 34.74], [4.96, 6.44, 32.86], [4.22, 4.12, 31.97], [5.75, 4.84, 30.02], [4.96, 2.56, 29.09], [1.13, 6.45, 41.13], [0.36, 4.14, 40.32], [2.67, 7.22, 38.4], [1.9, 4.91, 37.49], [1.9, 1.05, 35.62], [1.13, 6.45, 34.74], [0.37, 0.29, 32.86], [7.28, 5.71, 31.93], [1.2, 6.47, 30.02], [0.38, 4.2, 29.08], [2.68, 3.36, 41.13], [1.91, 1.05, 40.32], [4.22, 4.13, 38.4], [3.44, 1.82, 37.49], [3.44, 5.68, 35.62], [2.67, 3.37, 34.74], [1.9, 4.91, 32.84], [1.12, 2.61, 31.96], [2.66, 3.36, 30.01], [1.8, 1.07, 29.1], [7.3, 1.82, 41.13], [6.53, 7.22, 40.32], [1.13, 2.59, 38.4], [0.36, 0.28, 37.49], [0.36, 4.14, 35.62], [7.3, 1.82, 34.74], [6.53, 3.37, 32.85], [5.77, 1.03, 31.92], [7.31, 1.91, 30.01], [6.51, 7.25, 29.56]], "largest_force_eV_per_A": 0.064}, "notes_on_the_results": {"warnings": ["The joined cell has rearranged, moving an atom of O in K₂HgO₂ by 3.6 Å, and another search could end elsewhere.", "The crystals have begun to react or mix, and the values include that. These atoms have lost at least half of their shortest bonds to their own crystal, and are bonded to the other: 4 O of K₂HgO₂ (from Hg to Nb).", "Alone, the slab of NbP has rearranged, moving an atom of Nb by 2.0 Å. Its bare levels are that slab's, and the work is measured against it.", "The new slab is one more start, and not a search of the face's reconstructions, and the second joined cell is one more placing. A lower joined cell would have a higher work, and could have another line-up and dipole. The comparison with measurements had each search's own bare slabs and joined cell, so it doesn't test a work that is found this way."]}, "run_times": ["structure search with the learned potential PET-MAD and D3 (110 atoms): 359 s on 16 vCPUs (AMD EPYC).", "r²SCAN+rVV10 potentials and edges of a bulk crystal in our DFT code (5 atoms): 7 s on 16 vCPUs (AMD EPYC).", "HSE06 band edges of a bulk crystal in our DFT code (5 atoms): 10 s on 16 vCPUs (AMD EPYC).", "r²SCAN+rVV10 relaxation of a slab in our DFT code, 3 runs (50 to 110 atoms): 32 to 253 s each on 16 vCPUs (Intel Xeon).", "r²SCAN+rVV10 single point of a slab in our DFT code, 3 runs (50 to 110 atoms): 18 to 173 s each on 16 vCPUs (Intel Xeon).", "r²SCAN+rVV10 single point of a slab in our DFT code, 2 runs (110 atoms): 168 to 843 s each on 16 vCPUs (AMD EPYC, Intel Xeon).", "r²SCAN+rVV10 single point of a slab in our DFT code, 3 runs (50 to 60 atoms): 47 to 72 s each on 8 vCPUs (AMD EPYC).", "potentials and band edges of a bulk crystal in our DFT code, in r²SCAN+rVV10 (5 atoms): 5 s on 16 vCPUs (AMD EPYC).", "r²SCAN+rVV10 relaxation of a slab in our DFT code (50 atoms): 132 s on 8 vCPUs (AMD EPYC).", "search of a film's placings with the learned potential PET-MAD and D3 (110 atoms): 30 s on 16 vCPUs (Intel Xeon).", "r²SCAN+rVV10 relaxation of a slab in our DFT code (110 atoms): 130 s on 16 vCPUs (AMD EPYC).", "HSE06 band edges of K₂HgO₂, at listed points and over the zone, in our DFT code (5 atoms): 9 s on 16 vCPUs (AMD EPYC)."]}